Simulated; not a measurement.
{"property": "segregation of a dopant, solute or vacancy to a planar fault", "host": "Hf", "host_structure": "hcp", "fault": "I2 stacking fault on (0 0 0 1)", "guest": "interstitial F", "series": ["Interstitials at the I2 stacking fault on (0 0 0 1) in hcp Hf"], "definition": "A segregation energy is that of the cell with the guest at a site, less that with it at the reference, 12.7 Å from the fault's middle. A negative one means that the fault binds the guest.", "method": "r²SCAN, with plane waves and PAW, in a fixed periodic cell of 120 sites, in which the faults lie 25 Å apart and the guest 11.1 Å from its images. The learned potential PET-MAD, which knows no charge, relaxed 11 starts, in the empty spheres near the fault and far from it. r²SCAN relaxed every atom from 6 starts, among them the potential's lowest forms, keeping each start's symmetry. The plane waves faded out smoothly about a cutoff of 570 eV, with Gaussian smearing of 0.2 eV, and energies are taken to zero width. It was relaxed on 3×3×1 k-points, and its energy is on 6×6×2. The DFT code's search for lower electronic states ran on each final structure, on the coarser mesh, and included magnetic ones. PBEsol and RPBE repeated the main sites as single points on r²SCAN's structures, at 510 and 510 eV. The structures were scaled by 0.989 for PBEsol and 1.012 for RPBE, which brings the pure host to that functional's own volume. There is no spin–orbit coupling, and no vibration or temperature. Neighbours are listed out to 3.81 Å, or to 1.22 times the nearest one's distance if that is more.", "known_errors": "These segregation energies haven't been checked against measurements. Wider or longer cells, or denser k-meshes, moved the energies of ten substitutional solutes in nonmagnetic elemental metals by 0.005 eV (5%) on average, and at most by 0.02. Larger cells weren't tried in compounds. A search with three times the starts and no symmetry changed one of 13 cases drawn at random, none of them an interstitial, by over 0.01 eV. That was Ni in TiN, by 0.06, which can leave its site in several directions. A metal's expansion is an estimate, corrected by the finer mesh's stress and a guessed stiffness, and can differ by 0.05 Å from its relaxed structure's.", "segregation_energy_on_the_lowest_site_found_in_the_fault's_own_layers_eV": {"r2SCAN": -0.161, "PBEsol": -0.205, "RPBE": -0.167}, "agreement": "The methods agree on the sign. They span 0.044, or 25% of their mean size.", "sites": [{"height_ang": -0.63, "segregation_energy_eV": {"r2SCAN": 0.489}, "r2SCAN": {"neighbours_ang": "4 Hf at 2.106, 3 Hf at 3.724, 6 Hf at 3.749, 3 Hf at 3.764", "segregation_on_the_coarser_mesh_eV": 0.501}}, {"height_ang": -1.89, "segregation_energy_eV": {"r2SCAN": 0.632}, "r2SCAN": {"neighbours_ang": "4 Hf at 2.106, 3 Hf at 3.709, 3 Hf at 3.748, 6 Hf at 3.763", "segregation_on_the_coarser_mesh_eV": 0.64}}, {"height_ang": -2.62, "segregation_energy_eV": {"r2SCAN": -0.161, "PBEsol": -0.205, "RPBE": -0.167}, "r2SCAN": {"neighbours_ang": "3 Hf at 2.296, 3 Hf at 2.402", "segregation_on_the_coarser_mesh_eV": -0.151}}, {"height_ang": 3.54, "segregation_energy_eV": {"r2SCAN": 0.427}, "r2SCAN": {"neighbours_ang": "3 Hf at 2.119, 1 Hf at 2.274, 1 Hf at 2.931, 3 Hf at 3.675", "segregation_on_the_coarser_mesh_eV": 0.427}}, {"height_ang": -11.22, "segregation_energy_eV": {"r2SCAN": 0.648}, "r2SCAN": {"neighbours_ang": "3 Hf at 2.120, 1 Hf at 2.347, 1 Hf at 2.800, 3 Hf at 3.659", "segregation_on_the_coarser_mesh_eV": 0.642}}, {"height_ang": 12.67, "role": "the reference", "stands_at_eV": 0.0, "r2SCAN": {"neighbours_ang": "6 Hf at 2.335"}}], "relaxation_volume_at_the_reference_from_the_cell's_pressure_r2SCAN_ang3": 6.0, "clean_fault_r2SCAN": {"energy_mJ_per_m2": 346, "expansion_along_the_normal_ang": 0.1, "volume_for_each_site_ang3": 22.45}, "perfect_crystal_r2SCAN": {"space_group": "P6_3/mmc (194)", "unstrained_cell_to_which_the_indices_refer": {"a_ang": 3.198, "b_ang": 3.198, "c_ang": 5.047, "alpha": 90.0, "beta": 90.0, "gamma": 120.0}, "bulk_modulus_at_fixed_shape_and_sites_GPa": 110}, "structures_r2SCAN": {"about": "The atoms are those nearest the guest, in Å from it, with z along the fault's normal.", "cell_ang": [[9.596, -5.54, 0.0], [0.0, 11.08, 0.0], [-1.599, -0.923, 25.337]], "at_a_height_of_-2.62_ang": ["F 0.000 0.000 0.000", "Hf 0.001 -1.909 -1.273", "Hf -1.653 0.956 -1.273", "Hf 1.657 0.956 -1.272", "Hf -1.679 -0.969 1.416", "Hf 0.000 1.939 1.417", "Hf 1.679 -0.970 1.417", "Hf -3.203 -1.849 -1.224", "Hf 3.207 -1.849 -1.224", "Hf 0.002 3.702 -1.224", "Hf 0.001 0.001 3.915", "Hf 3.190 1.841 1.349", "Hf 0.000 -3.685 1.349", "Hf -3.191 1.842 1.349", "Hf 0.000 1.854 -3.730", "Hf 1.606 -0.927 -3.730", "Hf -1.607 -0.928 -3.730", "Hf 1.594 -4.617 -1.220", "Hf -3.202 3.689 -1.220", "Hf 3.205 3.689 -1.220", "Hf 4.797 0.931 -1.220", "Hf -1.602 -2.765 3.913", "Hf -3.195 -0.005 3.913", "Hf 1.594 2.771 3.913", "Hf 3.197 -0.005 3.913", "Hf 1.604 -2.765 3.913", "Hf -1.593 2.772 3.913", "Hf -3.204 -3.687 1.347", "Hf -1.592 4.618 1.347", "Hf 3.204 -3.688 1.347"], "at_the_reference": ["F 0.000 0.000 0.000", "Hf -0.001 1.917 1.333", "Hf 1.659 -0.959 1.333", "Hf 0.001 -1.917 -1.333", "Hf -1.659 0.959 -1.333", "Hf -1.662 -0.959 1.332", "Hf 1.662 0.959 -1.332", "Hf 3.198 1.846 1.272", "Hf -3.198 -1.846 -1.272", "Hf -0.001 -3.694 1.271", "Hf 3.199 -1.846 -1.271", "Hf -3.199 1.846 1.271", "Hf 0.001 3.694 -1.271", "Hf 0.000 -1.855 3.782", "Hf 1.606 -0.928 -3.782", "Hf -1.606 0.928 3.782", "Hf 0.000 1.855 -3.782", "Hf 1.608 0.928 3.782", "Hf -1.608 -0.928 -3.782", "Hf 3.208 3.693 -1.272", "Hf 4.802 0.932 -1.272", "Hf -3.208 -3.693 1.272", "Hf -1.595 4.624 1.272", "Hf 1.595 -4.624 -1.272", "Hf 3.207 -3.693 1.272", "Hf -3.207 3.693 -1.272", "Hf -4.802 -0.932 1.272", "Hf 3.220 1.859 -3.807", "Hf -3.220 -1.859 3.807", "Hf -0.001 -3.720 -3.807"]}, "run_times": ["r²SCAN relaxation of the perfect crystal, in the DFT code (2 atoms): 20 s on 8 vCPUs (AMD EPYC).", "r²SCAN relaxation of a fault, with single points of it and of the perfect crystal, in the DFT code (10 atoms): 717 s on 16 vCPUs (Intel Xeon).", "a search of a guest's sites and forms on the learned potential PET-MAD (120 atoms): 32 s on 16 vCPUs (AMD EPYC).", "r²SCAN runs of the wide cell without a guest, in the DFT code, 2 runs (120 atoms): 1,050 to 1,169 s each on 16 vCPUs (Intel Xeon).", "r²SCAN relaxation and single point of a guest at one site, in the DFT code, 3 runs (121 atoms): 2,307 to 6,500 s each on 32 vCPUs (AMD EPYC, Intel Xeon).", "r²SCAN relaxation and single point of a guest at one site, in the DFT code, 3 runs (121 atoms): 109 to 152 s each on one H100.", "PBEsol search for the perfect crystal's volume, in the DFT code (2 atoms): 12 s on 8 vCPUs (Intel Xeon).", "PBEsol single points on r²SCAN's structures, in the DFT code (121 atoms): 2,818 s on 16 vCPUs (AMD EPYC 9755).", "PBEsol single points on r²SCAN's structures, in the DFT code (121 atoms): 66 s on one H100.", "RPBE search for the perfect crystal's volume, in the DFT code (2 atoms): 15 s on 8 vCPUs (Intel Xeon).", "RPBE single points on r²SCAN's structures, in the DFT code (121 atoms): 2,859 s on 16 vCPUs (AMD EPYC 9755).", "RPBE single points on r²SCAN's structures, in the DFT code (121 atoms): 67 s on one H100."]}